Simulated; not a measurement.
{"formula": "RaSrPdO2F2", "space_group": "I4mm", "property": "Bader charges", "method": {"name": "r²SCAN, with Bader's analysis of the density", "program": "our DFT code", "known_error": "In our tests on over 100 crystals, our DFT code's and VASP's mean charges of an element differed by 0.01 e in the median, and by about 0.3 e at most, in perchlorates, where our DFT code's match a calculation with all the electrons."}, "notes": ["A Bader charge is not an oxidation state: in a salt it's usually smaller, and in an alloy it also counts how the atoms share the space.", "Our own script averages the atoms' charges, and gives any maximum of the density on a bond between two like atoms of a non-metal or metalloid to those atoms.", "Electrons between the atoms, as in an electride, count as an atom's unless the density has a maximum there.", "The values leave out spin–orbit coupling.", "The remaining notes are on the crystal's structure and ground state.", "Nearly all the compounds of Ra from which the hull is built are copies of like elements' compounds, so a missing competing phase is likelier than usual."], "structure": {"cell": {"a": 4.11, "c": 13.838}, "sites": [["Ra", "2a", 0, 0, 0], ["Sr", "2a", 0, 0, 0.2706], ["Pd", "2a", 0, 0, 0.6384], ["O", "4b", 0, 0.5, 0.1512], ["F", "4b", 0, 0.5, 0.3751]], "relaxed_in": "r²SCAN", "starting_structure": "a guess, made by putting other elements into another crystal's structure, with its cell estimated from like compounds, by learned potentials and a fit to DFT's volumes"}, "values": {"mean_charges_e": {"Ra": 1.64, "Sr": 1.67, "Pd": 0.76, "O": -1.17, "F": -0.87}, "mean_basin_volumes_Å3": {"Ra": 26.0, "Sr": 16.1, "Pd": 19.3, "O": 12.6, "F": 15.2}}, "ground_state": {"method": "r²SCAN", "program": "our DFT code", "energy_above_hull_meV_per_atom": 88, "magnetic_order": "none"}, "notes_on_the_results": {"notes": ["The remaining notes are on the crystal's structure and ground state.", "Spin–orbit coupling takes the ground state's density of states at the Fermi level from 0.26 to 0.20 per eV per atom."]}, "run_times": {"this_property": ["Our DFT code, r²SCAN single point with Bader charges (7 atoms, 800 k-points): 55 s on 4 vCPUs (Intel Xeon)."]}}